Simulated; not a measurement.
{"material": "F-43m SiC(111)B on I4₁/a SrAu₂O₄(100)", "family": "junctions of semiconductors and insulators", "design": {"substrate": "SrAu2O4", "film": "SiC", "fit": 1}, "method": "One abrupt interface between two stoichiometric slabs in vacuum, at 0 K, with the film strained to the substrate. Indices are on the axes of each space group's standard setting. Each crystal was relaxed beforehand in r²SCAN+rVV10 in VASP. The learned potential PET-MAD ranked its faces and endings, and with D3 chose the arrangement, and but for magnetic metals and some other magnets set the film's thinning and inner displacements and each slab's far face, which DFT holds as they are. r²SCAN+rVV10 in our DFT code (PAW, 480 eV, dipole correction) relaxed up to 6 Å on each side of the interface, and the same atoms of each slab alone, for up to three pairs of endings. The values are those of the pair with the highest work of separation less the cost of its two cuts, which is the potential's less what the bare slabs gain in DFT. Band edges are those of the unstrained bulk crystals in HSE06, plus any spin–orbit shift from r²SCAN in VASP, lined up by the atoms' potentials in each slab's middle, and followed to the interface along any field there.", "check_against_measurements": {"summary": "The valence offsets were compared with published measurements on 103 pairs, whatever face was measured, and the conduction offsets on 40, many of them derived from measured gaps. They were 0.91 and 0.93 eV off (root mean square). Half of the valence offsets were within 0.38 eV, but 19 missed by over 1 eV, and the worst by 3.9 eV. Sorted afterwards, those with a face that is said to be made neutral by a partly filled plane, or with a warning of a field, did no better than predicting no change, and those with a gap of over 6 eV were about 1.2 eV off. The work and the dipole are unchecked. About a fifth of the library was added after this comparison: most of its magnets, ordered alloys and semimetals, every crystal of over 24 atoms, and those with Pr, Nd or a noble gas.", "properties": {"valence offset": {"bar": "missed, with a mean error in a change of 0.92 eV, against a bar of 0.35 and 1.76 for predicting no change", "least_change_taken_as_resolved": "0.95 eV"}, "conduction offset": {"bar": "missed, with a mean error in a change of 0.70 eV, against a bar of 0.35 and 1.42 for predicting no change", "least_change_taken_as_resolved": "0.95 eV"}}}, "known_limit": "Our DFT code often warns that a k-mesh, which is shifted off Γ, lacks the crystal's symmetry. For 107 bulk crystals with that warning, the HSE06 gaps were within 0.1 eV of VASP's. Its effect on the slabs is untested.", "warnings": ["Nothing tests how far the two crystals would react in time, or whether this interface could be grown. Other faces, endings or oxygen contents can give very different values."], "caution": "Some of these results are doubtful; see the notes after them.", "substrate": {"formula": "SrAu2O4", "space_group": "I4_1/a", "lattice_lengths_A": [6.176, 6.176, 10.201], "face": "(100)", "cells_in_the_ending": 1, "outer_planes_before_relaxing": "AuO, O at 0.4 Å, O₂ at 0.8 Å, Sr₂Au₂ at 1.7 Å (the cut goes through a plane of Au₂O₂, and leaves it partly filled, with AuO)", "on_the_relaxed_bare_face": "each element's outermost atom lies at a depth of 0.0 Å for O, 0.3 Å for Au and 1.7 Å for Sr", "hse06_gap_eV": 3.13, "r2scan_rvv10_gap_without_spin_orbit_coupling_eV": 1.93, "spin_orbit_coupling_included": true, "bare_ionisation_energy_eV": 7.4, "bare_electron_affinity_eV": 4.27}, "film": {"formula": "SiC", "space_group": "F-43m", "lattice_lengths_A": [4.35, 4.35, 4.35], "face": "(111)B", "cells_in_the_ending": 4, "outer_planes_before_relaxing": "C₃, Si₄ at 0.6 Å, C₄ at 2.5 Å", "on_the_relaxed_bare_face": "each element's outermost atom lies at a depth of 0.0 Å for C and 0.5 Å for Si", "note": "The lattice lengths are the unstrained crystal's, and the bare levels the strained film's.", "hse06_gap_eV": 2.22, "r2scan_rvv10_gap_without_spin_orbit_coupling_eV": 1.68, "spin_orbit_coupling_included": false, "bare_ionisation_energy_eV": 6.96, "bare_electron_affinity_eV": 4.74}, "fit": "8 cells of SiC(111)B on 1 of SrAu₂O₄(100), with [10-1] along [010], in 63.0 Å² and 228 atoms; the film is strained by +0.4% and −4.3% in the plane and +0.5% along its normal", "values": {"valence_offset_eV": 0.6, "conduction_offset_eV": -0.3, "work_of_separation_J_per_m2": 5.34, "shortest_distance_across_A": 1.44, "interface_dipole_eV": 0.16, "alignment": "straddling (type I), with the lower conduction edge in SiC and the higher valence edge in SiC"}, "standard_errors": {"valence_offset_eV": 0.1, "conduction_offset_eV": 0.1, "interface_dipole_eV": 0.1}, "definitions": {"valence_offset_eV": "The film's valence edge less the substrate's.", "conduction_offset_eV": "The film's conduction edge less the substrate's.", "work_of_separation_J_per_m2": "The energy to part the interface into two relaxed slabs, with the film still strained.", "shortest_distance_across_A": "The shortest distance between an atom of the substrate and one of the film.", "interface_dipole_eV": "How far joining raises the film's levels against the substrate's, from where a common vacuum level puts them.", "standard_errors": "Rough allowances for tied endings, a field in a slab, charge in r²SCAN's bands or a semimetal's gap on the k-mesh. They aren't statistical, and leave out the method's own error."}, "search": ["the learned potential PET-MAD, with D3's dispersion, relaxed 32 placings of 2 pairs of endings, and has a work of separation of 5.17 J/m² for this one", "SrAu₂O₄ ends, before relaxing and in one cell of its face, in AuO, O at 0.4 Å, O₂ at 0.8 Å, Sr₂Au₂ at 1.7 Å (the cut goes through a plane of Au₂O₂, and leaves it partly filled, with AuO)", "SiC(111)B is made neutral by a partly filled outer plane, and ends, before relaxing and in 4 cells of its face, in C₃, Si₄ at 0.6 Å, C₄ at 2.5 Å"], "other_endings": [], "bonding": "shortest distance across 1.44 Å (C–O, the film's atom first); contacts within 1.17 times their covalent radii and 0.7 Å of both atoms' shortest: C–O 3.2 per nm² at 1.44–1.45 Å, Si–O 9.5 per nm² at 1.77–1.91 Å, C–Au 3.2 per nm² at 2.06–2.29 Å, C–Sr 3.2 per nm² at 2.67–2.89 Å", "structure": {"cell_A": [[6.176, 0.0, 0.0], [0.0, 10.201, 0.0], [0.0, 0.0, 56.0]], "symbols": "O Au O O O Sr Sr Au Au O O O O Au Au O O O O Sr Sr Au Au O O O O Au Au O O O O Sr Sr Au Au O O O O Au Au O O O O Sr Sr Au Au O O O O Au Au O O O O Sr Sr Au Au O O O O Au Au O O O O Sr Sr Au Au O O O Au O C Si Si Si Si C C C C Si Si Si Si C C C C Si Si Si Si C C C C Si Si Si Si C C C C Si Si Si Si C C C C Si Si Si Si C C C C Si Si Si Si C C C C Si Si Si Si C C C C Si Si Si Si C C C C Si Si Si Si C C C C Si Si Si Si C C C C Si Si Si Si C C C C Si Si Si Si C C C C Si Si Si Si C C C C Si Si Si Si C C C C Si Si Si Si C C C C Si Si Si Si C C C C Si Si Si Si C C C", "substrate_atoms": 84, "positions_from_the_learned_potential_A": [[0.91, 8.0, 7.35], [6.03, 6.37, 7.59], [5.31, 4.56, 7.8], [4.33, 7.29, 8.0], [1.25, 0.52, 8.34], [6.11, 2.44, 8.96], [3.26, 5.22, 9.05], [1.55, 8.92, 9.0], [4.58, 8.95, 9.04], [4.75, 0.52, 9.92], [1.83, 7.11, 9.91], [1.0, 4.58, 10.3], [3.99, 3.06, 10.31], [3.02, 1.29, 10.52], [0.08, 6.35, 10.54], [5.34, 8.12, 10.79], [2.16, 9.7, 10.76], [1.28, 2.07, 11.14], [4.49, 5.6, 11.17], [3.09, 7.67, 12.09], [0.0, 0.02, 12.06], [4.64, 3.82, 12.07], [1.55, 3.82, 12.07], [1.75, 5.6, 13.0], [4.84, 2.05, 13.0], [4.01, 9.7, 13.42], [0.92, 8.15, 13.42], [0.0, 6.38, 13.62], [3.09, 1.28, 13.62], [2.17, 3.05, 13.82], [5.25, 4.6, 13.82], [4.43, 7.15, 14.24], [1.34, 0.5, 14.24], [0.0, 2.55, 15.16], [3.09, 5.1, 15.16], [1.54, 8.93, 15.16], [4.63, 8.93, 15.16], [4.84, 0.5, 16.08], [1.75, 7.15, 16.08], [0.92, 4.6, 16.5], [4.01, 3.05, 16.5], [3.09, 1.28, 16.71], [0.0, 6.38, 16.71], [5.25, 8.15, 16.91], [2.17, 9.7, 16.91], [1.34, 2.05, 17.33], [4.43, 5.6, 17.33], [3.09, 7.65, 18.25], [0.0, 0.0, 18.25], [4.63, 3.83, 18.25], [1.54, 3.83, 18.25], [1.75, 5.6, 19.17], [4.84, 2.05, 19.17], [4.01, 9.7, 19.59], [0.92, 8.15, 19.59], [0.0, 6.38, 19.79], [3.09, 1.28, 19.79], [2.17, 3.05, 20.0], [5.25, 4.6, 20.0], [4.41, 7.15, 20.46], [1.35, 0.49, 20.43], [0.01, 2.63, 21.31], [3.06, 5.02, 21.33], [1.55, 8.91, 21.33], [4.62, 8.93, 21.36], [4.92, 0.54, 22.2], [1.64, 7.13, 22.23], [0.82, 4.68, 22.51], [4.15, 3.06, 22.85], [3.19, 1.32, 22.86], [6.07, 6.38, 22.87], [5.15, 8.18, 23.18], [2.24, 9.71, 23.12], [1.4, 1.98, 23.38], [4.32, 5.61, 23.52], [2.78, 7.12, 24.36], [0.07, 0.15, 24.24], [4.41, 3.99, 24.77], [1.36, 3.61, 24.5], [1.13, 5.29, 25.57], [5.18, 2.22, 25.61], [5.58, 7.42, 27.21], [3.34, 9.98, 25.12], [2.53, 2.32, 27.27], [4.04, 6.39, 48.65], [2.44, 2.08, 47.74], [4.04, 4.71, 47.74], [5.65, 2.08, 47.74], [0.96, 4.67, 48.01], [5.61, 3.85, 47.27], [4.04, 1.28, 47.27], [2.48, 3.85, 47.26], [0.96, 1.27, 46.92], [4.04, 1.31, 45.31], [5.59, 3.87, 45.31], [0.96, 1.31, 45.15], [2.49, 3.87, 45.31], [0.96, 3.06, 44.64], [2.48, 5.58, 44.63], [4.04, 3.04, 44.68], [5.6, 5.58, 44.63], [2.5, 5.61, 42.75], [0.96, 3.06, 42.75], [5.59, 5.61, 42.75], [4.04, 3.06, 42.75], [2.5, 2.23, 42.11], [4.04, 4.78, 42.11], [5.59, 2.23, 42.11], [0.96, 4.78, 42.11], [4.04, 4.76, 40.23], [2.5, 2.21, 40.23], [0.96, 4.76, 40.23], [5.59, 2.21, 40.23], [4.04, 1.38, 39.59], [5.59, 3.93, 39.59], [0.96, 1.38, 39.59], [2.5, 3.93, 39.59], [5.59, 3.91, 37.71], [4.04, 1.36, 37.71], [2.5, 3.91, 37.71], [0.96, 1.36, 37.71], [2.5, 5.63, 37.06], [0.96, 3.08, 37.06], [5.59, 5.63, 37.06], [4.04, 3.08, 37.06], [0.96, 3.06, 35.18], [5.59, 0.51, 35.18], [4.04, 3.06, 35.18], [2.5, 0.51, 35.18], [4.04, 4.78, 34.54], [2.5, 2.23, 34.54], [0.96, 4.78, 34.54], [5.59, 2.23, 34.54], [2.5, 2.21, 32.66], [4.04, 4.76, 32.66], [5.59, 2.21, 32.66], [0.96, 4.76, 32.66], [5.59, 3.94, 32.01], [4.04, 1.39, 32.03], [2.49, 3.94, 32.02], [0.96, 1.4, 32.01], [4.04, 1.4, 30.16], [5.59, 3.96, 30.13], [0.94, 1.42, 30.14], [2.48, 3.96, 30.14], [0.94, 3.14, 29.43], [5.58, 0.59, 29.52], [4.03, 3.13, 29.53], [2.49, 0.59, 29.52], [2.57, 5.74, 27.6], [0.95, 3.18, 27.53], [2.46, 0.54, 27.66], [4.06, 3.18, 27.7], [4.09, 4.83, 26.89], [5.53, 2.3, 26.99], [1.01, 4.97, 26.97], [0.96, 1.29, 48.65], [5.52, 7.18, 47.74], [0.96, 9.81, 47.74], [2.56, 7.18, 47.74], [4.05, 9.77, 48.01], [2.52, 8.95, 47.27], [0.96, 6.38, 47.27], [5.57, 8.95, 47.26], [4.04, 6.37, 46.92], [0.96, 6.41, 45.31], [2.51, 8.97, 45.31], [4.04, 6.41, 45.15], [5.58, 8.97, 45.31], [4.04, 8.16, 44.64], [5.57, 0.48, 44.63], [0.96, 8.14, 44.68], [2.52, 0.48, 44.63], [5.59, 0.51, 42.75], [4.04, 8.16, 42.75], [2.5, 0.51, 42.75], [0.96, 8.16, 42.75], [5.59, 7.33, 42.11], [0.96, 9.88, 42.11], [2.5, 7.33, 42.11], [4.04, 9.88, 42.11], [0.96, 9.86, 40.23], [5.59, 7.31, 40.23], [4.04, 9.86, 40.23], [2.5, 7.31, 40.23], [0.96, 6.48, 39.59], [2.5, 9.03, 39.59], [4.04, 6.48, 39.59], [5.59, 9.03, 39.59], [2.5, 9.01, 37.71], [0.96, 6.46, 37.71], [5.59, 9.01, 37.71], [4.04, 6.46, 37.71], [5.59, 0.53, 37.06], [4.04, 8.18, 37.06], [2.5, 0.53, 37.06], [0.96, 8.18, 37.06], [4.04, 8.16, 35.18], [2.5, 5.61, 35.18], [0.96, 8.16, 35.18], [5.59, 5.61, 35.18], [0.96, 9.88, 34.54], [5.59, 7.33, 34.54], [4.04, 9.88, 34.54], [2.5, 7.33, 34.54], [5.59, 7.31, 32.66], [0.96, 9.86, 32.66], [2.5, 7.31, 32.66], [4.04, 9.86, 32.66], [2.5, 9.04, 32.02], [0.96, 6.49, 32.01], [5.59, 9.04, 32.03], [4.05, 6.49, 32.02], [0.97, 6.51, 30.13], [2.5, 9.05, 30.15], [4.05, 6.51, 30.15], [5.6, 9.06, 30.16], [4.06, 8.24, 29.52], [2.53, 5.67, 29.5], [0.95, 8.23, 29.5], [5.59, 5.69, 29.47], [5.61, 0.57, 27.64], [3.98, 8.26, 27.66], [5.58, 5.69, 27.6], [1.05, 8.3, 27.61], [0.94, 10.0, 26.99], [2.53, 7.43, 27.03], [4.04, 9.99, 27.07]], "relaxed_positions_A": [[0.91, 8.0, 7.35], [6.03, 6.37, 7.59], [5.31, 4.56, 7.8], [4.33, 7.29, 8.0], [1.25, 0.52, 8.34], [6.11, 2.44, 8.96], [3.26, 5.22, 9.05], [1.55, 8.92, 9.0], [4.58, 8.95, 9.04], [4.75, 0.52, 9.92], [1.83, 7.11, 9.91], [1.0, 4.58, 10.3], [3.99, 3.06, 10.31], [3.02, 1.29, 10.52], [0.08, 6.35, 10.54], [5.34, 8.12, 10.79], [2.16, 9.7, 10.76], [1.28, 2.07, 11.14], [4.49, 5.6, 11.17], [3.09, 7.67, 12.09], [0.0, 0.02, 12.06], [4.64, 3.82, 12.07], [1.55, 3.82, 12.07], [1.75, 5.6, 13.0], [4.84, 2.05, 13.0], [4.01, 9.7, 13.42], [0.92, 8.15, 13.42], [0.0, 6.38, 13.62], [3.09, 1.28, 13.62], [2.17, 3.05, 13.82], [5.25, 4.6, 13.82], [4.43, 7.15, 14.24], [1.34, 0.5, 14.24], [0.0, 2.55, 15.16], [3.09, 5.1, 15.16], [1.54, 8.93, 15.16], [4.63, 8.93, 15.16], [4.84, 0.5, 16.08], [1.75, 7.15, 16.08], [0.92, 4.6, 16.5], [4.01, 3.05, 16.5], [3.09, 1.28, 16.71], [0.0, 6.38, 16.71], [5.25, 8.15, 16.91], [2.17, 9.7, 16.91], [1.34, 2.05, 17.33], [4.43, 5.6, 17.33], [3.09, 7.65, 18.25], [0.0, 0.0, 18.25], [4.63, 3.83, 18.25], [1.54, 3.83, 18.25], [1.75, 5.6, 19.17], [4.84, 2.05, 19.17], [4.01, 9.7, 19.59], [0.92, 8.15, 19.59], [0.0, 6.38, 19.79], [3.09, 1.28, 19.79], [2.17, 3.05, 20.0], [5.25, 4.6, 20.0], [4.42, 7.15, 20.45], [1.36, 0.49, 20.43], [0.03, 2.64, 21.32], [3.05, 5.04, 21.33], [1.56, 8.92, 21.32], [4.64, 8.94, 21.36], [4.93, 0.55, 22.2], [1.64, 7.14, 22.2], [0.83, 4.7, 22.46], [4.19, 3.08, 22.86], [3.21, 1.34, 22.86], [6.07, 6.38, 22.86], [5.17, 8.19, 23.16], [2.28, 9.72, 23.09], [1.42, 2.0, 23.39], [4.33, 5.62, 23.55], [2.69, 7.01, 24.38], [0.12, 0.14, 24.22], [4.41, 3.98, 24.74], [1.33, 3.59, 24.55], [1.12, 5.27, 25.58], [5.06, 2.19, 25.57], [5.56, 7.37, 27.18], [3.39, 9.85, 25.05], [2.54, 2.26, 27.24], [4.03, 6.34, 48.62], [2.42, 2.04, 47.71], [4.03, 4.67, 47.72], [5.64, 2.04, 47.72], [0.95, 4.63, 47.99], [5.6, 3.8, 47.24], [4.03, 1.24, 47.25], [2.47, 3.81, 47.24], [0.94, 1.23, 46.9], [4.03, 1.27, 45.28], [5.58, 3.82, 45.28], [0.94, 1.27, 45.12], [2.48, 3.82, 45.28], [0.94, 3.01, 44.61], [2.47, 5.54, 44.61], [4.03, 3.0, 44.66], [5.59, 5.54, 44.61], [2.49, 5.57, 42.73], [0.94, 3.02, 42.73], [5.58, 5.57, 42.73], [4.03, 3.02, 42.73], [2.49, 2.19, 42.09], [4.03, 4.74, 42.09], [5.58, 2.19, 42.09], [0.94, 4.74, 42.09], [4.03, 4.72, 40.21], [2.49, 2.17, 40.21], [0.94, 4.72, 40.21], [5.58, 2.17, 40.21], [4.03, 1.34, 39.56], [5.58, 3.89, 39.56], [0.94, 1.34, 39.56], [2.49, 3.89, 39.56], [5.58, 3.87, 37.68], [4.03, 1.32, 37.68], [2.49, 3.87, 37.68], [0.94, 1.32, 37.68], [2.49, 5.59, 37.04], [0.94, 3.04, 37.04], [5.58, 5.59, 37.04], [4.03, 3.04, 37.04], [0.94, 3.02, 35.16], [5.58, 0.47, 35.16], [4.03, 3.02, 35.16], [2.49, 0.47, 35.16], [4.03, 4.74, 34.52], [2.49, 2.19, 34.52], [0.94, 4.74, 34.52], [5.58, 2.19, 34.52], [2.49, 2.17, 32.64], [4.03, 4.72, 32.64], [5.58, 2.17, 32.64], [0.94, 4.72, 32.64], [5.58, 3.89, 31.99], [4.03, 1.34, 32.01], [2.48, 3.89, 32.0], [0.94, 1.35, 31.99], [4.03, 1.35, 30.13], [5.58, 3.91, 30.1], [0.93, 1.37, 30.1], [2.47, 3.91, 30.11], [0.93, 3.09, 29.39], [5.56, 0.55, 29.49], [4.02, 3.09, 29.5], [2.48, 0.54, 29.49], [2.56, 5.69, 27.59], [0.94, 3.13, 27.45], [2.45, 0.49, 27.61], [4.05, 3.12, 27.66], [4.08, 4.79, 26.86], [5.51, 2.25, 26.93], [0.99, 4.93, 26.98], [0.95, 1.24, 48.62], [5.51, 7.14, 47.71], [0.94, 9.77, 47.72], [2.55, 7.14, 47.72], [4.03, 9.73, 47.99], [2.51, 8.91, 47.24], [0.95, 6.34, 47.25], [5.56, 8.91, 47.24], [4.03, 6.33, 46.9], [0.94, 6.37, 45.28], [2.5, 8.92, 45.28], [4.03, 6.37, 45.12], [5.57, 8.92, 45.28], [4.03, 8.12, 44.61], [5.56, 0.44, 44.61], [0.94, 8.1, 44.66], [2.51, 0.44, 44.61], [5.58, 0.47, 42.73], [4.03, 8.12, 42.73], [2.49, 0.47, 42.73], [0.94, 8.12, 42.73], [5.58, 7.29, 42.09], [0.94, 9.84, 42.09], [2.49, 7.29, 42.09], [4.03, 9.84, 42.09], [0.94, 9.82, 40.21], [5.58, 7.27, 40.21], [4.03, 9.82, 40.21], [2.49, 7.27, 40.21], [0.94, 6.44, 39.56], [2.49, 8.99, 39.56], [4.03, 6.44, 39.56], [5.58, 8.99, 39.56], [2.49, 8.97, 37.68], [0.94, 6.42, 37.68], [5.58, 8.97, 37.68], [4.03, 6.42, 37.68], [5.58, 0.49, 37.04], [4.03, 8.14, 37.04], [2.49, 0.49, 37.04], [0.94, 8.14, 37.04], [4.03, 8.12, 35.16], [2.49, 5.57, 35.16], [0.94, 8.12, 35.16], [5.58, 5.57, 35.16], [0.94, 9.84, 34.52], [5.58, 7.29, 34.52], [4.03, 9.84, 34.52], [2.49, 7.29, 34.52], [5.58, 7.27, 32.64], [0.94, 9.82, 32.64], [2.49, 7.27, 32.64], [4.03, 9.82, 32.64], [2.49, 8.99, 32.0], [0.95, 6.44, 31.99], [5.58, 8.99, 32.01], [4.04, 6.44, 32.01], [0.96, 6.46, 30.1], [2.49, 9.01, 30.11], [4.04, 6.46, 30.13], [5.58, 9.02, 30.13], [4.05, 8.19, 29.49], [2.52, 5.62, 29.49], [0.93, 8.18, 29.47], [5.57, 5.64, 29.46], [5.59, 0.51, 27.6], [3.98, 8.22, 27.62], [5.57, 5.65, 27.59], [1.04, 8.25, 27.58], [0.93, 9.94, 26.96], [2.52, 7.38, 27.02], [4.03, 9.93, 27.01]], "largest_force_eV_per_A": 0.076}, "notes_on_the_results": {"warnings": ["The slab of SrAu₂O₄ carries a field, by which its levels are put 0.35 eV lower at the interface than in its middle. The values are less sure for that.", "Alone, the slab of SrAu₂O₄ has states deep in its gap, as a face that isn't fully reconstructed does. Its bare levels, the dipole and the work may therefore be far from a real surface's, and so may the line-up where the crystals hardly bond.", "The slab of SiC carries a field, by which its levels are put 0.58 eV higher at the interface than in its middle. The values are less sure for that.", "Alone, the slab of SiC has states deep in its gap, as a face that isn't fully reconstructed does. Its bare levels, the dipole and the work may therefore be far from a real surface's, and so may the line-up where the crystals hardly bond.", "The joined cell has rearranged, moving an atom of O in SrAu₂O₄ by 3.1 Å, and another search could end elsewhere.", "The crystals have begun to react or mix, and the values include that. These atoms have lost at least half of their shortest bonds to their own crystal, and are bonded to the other: 1 O of SrAu₂O₄ (from Au to C), 2 O of SrAu₂O₄ (from Au to Si) and 1 Au of SrAu₂O₄ (from O to C)."]}, "run_times": ["structure search with the learned potential PET-MAD and D3 (228 atoms): 879 s on 16 vCPUs (AMD EPYC).", "r²SCAN+rVV10 potentials and edges of a bulk crystal in our DFT code, 2 runs (2 to 14 atoms): 6 to 7 s each on 16 vCPUs (AMD EPYC, Intel Xeon).", "HSE06 band edges of a bulk crystal in our DFT code, 2 runs (2 to 14 atoms): 8 to 14 s each on 16 vCPUs (AMD EPYC, Intel Xeon).", "r²SCAN+rVV10 relaxation of a slab in our DFT code, 3 runs (84 to 228 atoms): 119 to 1,042 s each on 16 vCPUs (AMD EPYC).", "r²SCAN+rVV10 single point of a slab in our DFT code, 3 runs (84 to 228 atoms): 43 to 268 s each on 16 vCPUs (AMD EPYC)."]}